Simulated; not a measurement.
{"property": "the binding of an adsorbed atom to a step, and its effect on the step's energy", "crystal": "fcc Cu", "terrace": "(111)", "step": "the B step (close-packed, with a triangular microfacet)", "guest": "Br", "series": ["Adsorbed atoms at the B step (close-packed, with a triangular microfacet) on Cu(111), by the guest", "Br adsorbed at steps, by the surface and its step"], "method": "Plane-wave PAW DFT in VASP 6.6.1, in r²SCAN+rVV10, PBEsol and RPBE, with the datasets Cu and Br (made for PBE), a cutoff of 400 eV and 0.3 eV of first-order Methfessel–Paxton smearing, from which the energies are extrapolated to none. In rVV10, b is 11.95. PBEsol relaxed the atoms, keeping their symmetry, until no force passed 0.020 eV/Å, with rough real-space projectors and 8 k-points in the whole zone. Each method's energy is a single point on that structure, stretched to the method's own bulk lattice, on 18 k-points in PBEsol and as dense a mesh in the others. The runs have no spin. There is no spin–orbit, zero-point or thermal term. No reconstruction was tried, though some real faces and edges have one. The slab is a (332) vicinal face of 81 atoms, about 5 layers thick with its lowest 39 atoms held, whose terraces are 11.7 Å wide. It has one guest in each 7.6 Å along the steps. All sites share that cell and k-mesh, and the single points have a dipole correction.", "definitions": "The guest was relaxed from 4 hollow, bridge and top sites in the terrace's middle, and from 6 at the step: the hollows beside its edge or its foot, which is the lower terrace's first bare row, and the edge's bridges and tops. Starts that ended alike are listed once, and one that slid to a repeat of a terrace's site nearer to a step is left out, though it can lie lower. Up to three sites at each place, within 0.15 eV of its lowest, then had each method's single point. No vibrations were calculated, so some sites may be saddles. Sites under the surface, at kinks or in place of a host's atom weren't tried, and may lie lower. The binding is the lowest energy in the terrace's middle less the lowest at the step, so a positive one means that the guest gathers at steps. The ratio of occupancies is the Boltzmann factor of that alone, for dilute guests in equilibrium. The change in the step's energy is for moving one guest from the terraces to each 7.6 Å of step. Distances are PBEsol's, with the edge and the terrace's plane taken at the unrelaxed sites, and neighbours' coordinates are along the step, across it towards the lower terrace, and up from the terrace. A change in the work function is from the clean slab's, is converged only to about 0.04 eV, and is left out where a run's density hadn't settled enough for that.", "known_errors": "This method missed our check against 30 observations of whether a guest gathers at steps, which asked it to beat always guessing steps. The sign of r²SCAN+rVV10's binding was right in 27 of the 29 that it was run on, and PBEsol's and RPBE's in 28 of 30, exactly as many as by that guess. Every wrong sign was that of a binding within about 0.06 eV of zero, and r²SCAN+rVV10's for Fe in Pt compared unlike magnetic states. The test is weak: only two of the observed guests stay on terraces, several were seen as rows and not as single atoms, and it doesn't test the binding's size. Those counts are for our usual k-mesh. On a denser one, r²SCAN+rVV10's binding of S on Cu(100) goes from just under zero to 0.02 eV, which makes that sign wrong too. The cell's size is the largest numerical error that we found. In PBEsol tests of guests on Cu, Mo and Ru, terraces about 1.5 times as wide moved the binding by 0.01 to 0.12 eV, which is 5 to 40% of those over 0.1 eV. From five to seven layers, that of Cu in Mo ranged from 0.30 to 0.35 eV. From five to eight, that of In in Cu fell from 0.13 to 0.09 eV, though on a denser k-mesh only from 0.11 to 0.10. Denser meshes moved four guests' bindings by at most 0.02 eV (17%), but that of S on a thinner slab of Cu(100) from 0.03 to 0.06 eV. For 40 guests on Cu and Ag that we chose for their sensitivity to the mesh, one 1.4 times as dense each way as our usual one moved the bindings by a median of 0.03 eV and by at most 0.05 eV, and those over 0.1 eV by 4 to 30%. On Al, a mesh 1.7 times as dense each way as our usual one moved them by up to 0.05 eV, which took that of Ag from 0.25 to 0.20 eV (20%). Relaxing in each method moved those of In and O on Cu, which have no spin, by under 0.01 eV (5%). In r²SCAN+rVV10 it lowered that of Mo in Cu, whose moment differs between methods, by 0.03 eV (19%). Randomly moved starts found no lower site in four cases.", "binding_to_the_step_eV": {"RPBE": 0.3}, "lowest_at_the_step": {"r²SCAN+rVV10": "site 5, or site 6, within 0.05 eV", "PBEsol": "site 5, or site 6, within 0.05 eV", "RPBE": "site 6, or site 5, within 0.05 eV"}, "check_of_the_k_mesh": "On the relaxations' mesh, which is about 1.5 times as coarse each way, PBEsol's binding changes by -9 meV (3%), and its energies relative to the terrace by up to 8 meV.", "log10_of_the_ratio_of_the_best_step_site's_occupancy_to_the_best_terrace_site's": {"25 °C": {"r²SCAN+rVV10": 4.2, "PBEsol": 4.3, "RPBE": 5.1}, "200 °C": {"r²SCAN+rVV10": 2.7, "PBEsol": 2.7, "RPBE": 3.2}, "400 °C": {"r²SCAN+rVV10": 1.9, "PBEsol": 1.9, "RPBE": 2.3}}, "change_in_the_step's_energy_at_this_coverage_meV_per_ang": {"r²SCAN+rVV10": -33, "PBEsol": -33, "RPBE": -39}, "clean_step_energy_from_thicker_slabs_meV_per_ang": {"r²SCAN+rVV10": 125, "PBEsol": 119, "RPBE": 84}, "sites": [{"site": 1, "place": "on the terrace, in an fcc hollow", "nearest_atoms": "3 Cu of the terrace at 2.46 to 2.47 Å", "above_the_terrace's_plane_ang": 1.95, "energy_relative_to_the_lowest_on_the_terrace_eV": {"r²SCAN+rVV10": 0.0, "PBEsol": 0.0, "RPBE": 0.0}}, {"site": 2, "place": "on the terrace, in an hcp hollow", "nearest_atoms": "3 Cu of the terrace at 2.47 Å", "above_the_terrace's_plane_ang": 1.96, "energy_relative_to_the_lowest_on_the_terrace_eV": {"r²SCAN+rVV10": 0.0, "PBEsol": 0.0, "RPBE": 0.0}, "neighbours_from_the_guest_ang": ["Cu 0.00 1.49 -1.97", "Cu -1.30 -0.75 -1.96", "Cu 1.30 -0.75 -1.96"]}, {"site": 3, "place": "on the terrace", "nearest_atoms": "2 Cu of the terrace at 2.42 Å", "above_the_terrace's_plane_ang": 2.01, "energy_relative_to_the_lowest_on_the_terrace_eV": {"r²SCAN+rVV10": 0.07, "PBEsol": 0.09, "RPBE": 0.06}}, {"site": 4, "place": "on the terrace", "nearest_atoms": "1 Cu of the terrace at 2.30 Å", "above_the_terrace's_plane_ang": 2.25, "energy_above_this_place's_lowest_in_the_relaxations_eV": {"PBEsol": 0.45}}, {"site": 5, "place": "at the step, in an fcc hollow", "nearest_atoms": "2 Cu of the edge at 2.40 Å and 1 Cu of the terrace at 2.63 Å", "beyond_the_edge_ang": -0.43, "above_the_edge_ang": 1.89, "energy_relative_to_the_lowest_on_the_terrace_eV": {"RPBE": -0.26}, "change_in_the_work_function_eV": {"PBEsol": 0.06}, "neighbours_from_the_guest_ang": ["Cu 1.31 0.39 -1.98", "Cu -1.31 0.39 -1.98", "Cu 0.00 -1.82 -1.90"]}, {"site": 6, "place": "at the step", "nearest_atoms": "2 Cu of the edge at 2.35 Å", "beyond_the_edge_ang": 0.57, "above_the_edge_ang": 1.82, "energy_relative_to_the_lowest_on_the_terrace_eV": {"RPBE": -0.3}, "change_in_the_work_function_eV": {"PBEsol": 0.3}}, {"site": 7, "place": "at the step, in an hcp hollow", "nearest_atoms": "1 Cu of the edge at 2.42 Å and 2 Cu of the terrace at 2.53 Å", "beyond_the_edge_ang": -1.29, "above_the_edge_ang": 1.95, "energy_above_this_place's_lowest_in_the_relaxations_eV": {"PBEsol": 0.16}}, {"site": 8, "place": "at the step", "nearest_atoms": "1 Cu of the edge at 2.38 Å and 1 Cu of the terrace at 2.49 Å", "beyond_the_edge_ang": 2.29, "above_the_edge_ang": 0.42, "energy_above_this_place's_lowest_in_the_relaxations_eV": {"PBEsol": 0.31}}], "clean_slab_in_PBEsol": {"work_function_eV": 4.74, "atom_of_the_terrace": {"neighbours_within_3.0_ang": 9, "filled_d_states'_centre_relative_to_the_Fermi_level_eV": -2.63}, "atom_of_the_foot": {"neighbours_within_3.0_ang": 11, "filled_d_states'_centre_relative_to_the_Fermi_level_eV": -2.85}, "atom_of_the_edge": {"neighbours_within_3.0_ang": 7, "filled_d_states'_centre_relative_to_the_Fermi_level_eV": -2.46}}, "bulk_lattices_ang": {"r²SCAN+rVV10": {"a": 3.571}, "PBEsol": {"a": 3.57}, "RPBE": {"a": 3.677}}, "run_times": ["r²SCAN+rVV10 fit of a bulk lattice, in VASP (1 atoms): 269 s on 16 vCPUs (AMD EPYC).", "PBEsol fit of a bulk lattice, in VASP (1 atoms): 50 s on 16 vCPUs (AMD EPYC).", "RPBE fit of a bulk lattice, in VASP (1 atoms): 55 s on 16 vCPUs (AMD EPYC).", "PBEsol relaxation of a slab, in VASP (27 atoms): 444 s on 16 vCPUs (AMD EPYC).", "PBEsol relaxation of a slab, in VASP, 10 runs (82 atoms): 577 to 2,744 s each on 32 vCPUs (AMD EPYC, Intel Xeon).", "PBEsol relaxation of a slab, in VASP, which ended unfinished, 5 runs (82 atoms): 1,594 to 4,174 s each on 32 vCPUs (AMD EPYC, Intel Xeon).", "PBEsol single point of a slab, in VASP, 7 runs (81 to 82 atoms): 619 to 3,317 s each on 32 vCPUs (AMD EPYC).", "r²SCAN+rVV10 single point of a slab, in VASP, 5 runs (82 atoms): 1,035 to 1,896 s each on 32 vCPUs (AMD EPYC, Intel Xeon).", "RPBE single point of a slab, in VASP, 5 runs (82 atoms): 948 to 1,166 s each on 32 vCPUs (AMD EPYC)."]}